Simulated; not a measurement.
{"formula": "Cm3NbO7", "space_group": "Cmcm", "property": "magnetic ordering temperature, exchange couplings and magnons", "method": {"name": "r²SCAN fit to collinear orders' energies, with a classical Monte Carlo", "program": "The DFT code and UppASD 6.0.2", "known_error": "Our tests had too few crystals with such spins to give its error."}, "notes": ["These values belong to the calculated collinear order, which may well not be the real one, and another order would have others.", "The couplings are from the energies of collinear orders, with the relaxed crystal held. 24 runs were made, in cells of up to 44 atoms. The k-meshes have 16 to 36 points.", "The Curie–Weiss temperature is much rougher than an ordering temperature, and can have the wrong sign where couplings compete.", "With the same couplings, quantum spins S would have mean-field and Curie–Weiss temperatures (S + 1)/S times as large as these classical ones.", "An element's sites are numbered as they come in the structure.", "The remaining notes are on the crystal's structure and ground state.", "Nearly all the compounds of Cm from which the hull is built are copies of like elements' compounds, so a missing competing phase is likelier than usual.", "The gap in r²SCAN is typically 20 to 30% too narrow, by our tests.", "With spin–orbit coupling a gap in r²SCAN is usually too narrow, so it needn't be nearer the real one than the gap without.", "r²SCAN can choose the wrong magnetic order, or give one to a crystal that really has none."], "caution": "The crystal's structure or ground state is in some doubt; see the notes after the results.", "values": {"neel_temperature_K": null}, "structure": {"cell": {"a": 7.587, "b": 10.784, "c": 7.67}, "sites": [["Cm", "4a", 0, 0, 0], ["Cm", "8g", 0.2324, 0.2682, 0.25], ["Nb", "4b", 0, 0.5, 0], ["O", "4c", 0, 0.1345, 0.25], ["O", "4c", 0, 0.44, 0.25], ["O", "4c", 0, 0.8701, 0.25], ["O", "16h", 0.1924, 0.3776, 0.5313]], "relaxed_in": "r²SCAN", "starting_structure": "a guess, made by putting other elements into another crystal's structure, with its cell estimated from like compounds, by learned potentials and a fit to DFT's volumes"}, "ground_state": {"method": "r²SCAN", "program": "dft", "energy_above_hull_meV_per_atom": 8, "magnetic_order": "antiferromagnetic"}, "notes_on_the_results": {"notes": ["Because of the f moments of Cm, none of the figures below is given as a value.", "They are fitted to E = −Σ J e·e over pairs of unit vectors, so a positive J favours parallel spins. There are 16 couplings, out to 6.8 Å, which take in those of longer bonds. Of the couplings, 8 are too small to tell from none, and taken as none. The fit misses the energies by 0.11 meV per spin, where those energies span 21 meV per spin. With only 7 of the couplings it misses by 0.23, so the others may be standing in for something else, and the results are rough. The spins are Cm1 7.0 and Cm2 7.0 μB, by the orders' net moments. Spin–orbit coupling is left out, and the functional describes the f moments of Cm badly, so what follows may be far from the truth.", "The chief couplings in meV, each with the first atom's number of such neighbours and how their spins lie: Cm2–Cm2 −4.83 (1 at 3.53 Å, opposed), −3.07 (2 at 3.86 Å, opposed), −2.02 (1 at 4.06 Å, opposed), −0.27 (2 at 5.41 Å, opposed), −0.16 (4 at 5.41 Å, parallel); Cm1–Cm2 −3.44 (4 at 3.75 Å, half opposed), −2.97 (4 at 3.89 Å, half opposed); Cm1–Cm1 −4.17 (2 at 3.84 Å, opposed).", "All of one atom's couplings add up to: Cm1 +8.35, Cm2 +12.9 meV. In such a sum each counts as positive where it favours this order. In the model, parallel spins lie 20 meV per spin above this order, with the structure held.", "Cooled in UppASD, the model ends in a spiral or canted state, 0.11 meV per spin below this order. That gain is 1.9% of the cooled state's energy. In that state the Cm1–Cm2 pairs at 3.75 Å that are parallel in this order have a mean cosine of −0.16, and the Cm1–Cm2 pairs at 3.89 Å that are parallel in this order have a mean cosine of −0.14. The gain is under twice what the fit misses its own energies by, so it doesn't show which state is really lower.", "In a classical Monte Carlo (UppASD) the cooled state orders at 22 K, against 50 K in mean field. That state isn't the collinear order that was calculated. The Curie–Weiss temperature is −113 K for these classical spins.", "The remaining notes are on the crystal's structure and ground state.", "The crystal lies 8 meV per atom above another structure of this formula, one built by analogy with a form of Sm₃NbO₇, in space group Pnma."]}, "run_times": {"this_property": ["r²SCAN single point, 4 runs (22 atoms, 36 k-points, spin-polarised): 93 s to 2.9 min each on 4 vCPUs (Intel Xeon), summing to 8.9 min.", "r²SCAN single point, 20 runs (spin-polarised): from 35 s to 2.7 min (both of those: 44 atoms, 3×3×3 k-mesh) on 16 vCPUs, summing to 25 min.", "UppASD, classical Heisenberg Monte Carlo temperature scan with the model's ground state (6 spins and 38 couplings per cell, supercells of some thousands of spins): 49 s on 16 vCPUs (AMD EPYC).", "Together these used 7.4 vCPU-hours."]}}